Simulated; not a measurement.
{"title": "Diffusion of Mo through ordered TiTaN₂, as an interstitial", "series": ["Guests in ordered TiTaN₂, between the sites", "Mo in conducting nitrides, between the sites"], "method": "Plane-wave PAW DFT in our DFT code, in a neutral periodic cell of the ideal crystal, of fixed size, at 0 K, with no zero-point energy or spin–orbit coupling. The learned potential PET-OMat-S 1.0 proposed starting structures, and gives none of the values. r²SCAN relaxed them with quicker settings: a 2×2×2 k-mesh, a smearing of 0.2 eV, coarser grids, larger cores for a host's late metals, and plane waves that fade out around 390 eV. r²SCAN's energies are single points at those structures, on a 6×6×6 mesh (interpolated from a coarser one) with that cutoff at 510 eV and a search for lower electronic and magnetic states, and are extrapolated from a smearing of 0.1 eV to none. PBEsol, RPBE and optB86b-vdW gave single points on the coarse mesh, with spin only where r²SCAN has moments and with those structures stretched to each one's own lattice, and take r²SCAN's correction for the mesh. HSE06 did likewise at r²SCAN's lattice, for r²SCAN's lowest form and highest saddle alone, though a hybrid on so coarse a mesh is unreliable in a conductor. Tantalum has 13 valence electrons.", "search": "The potential found 13 forms and tried 45 paths between them. r²SCAN then made 15 relaxations, screened the saddles that could matter by single points, and made 8 climbing-image elastic bands, from bent starts. No saddle's vibrations were calculated. The search lets the guest push out a host atom that stays near, but adds no other defect to the ideal crystal. This is diffusion through the perfect lattice, while in a real film grain boundaries are often much faster.", "definitions": "The migration barrier is the highest saddle of the lowest path found on which the guest can travel without end, over the defect's lowest form. The highest saddle over the guest's own element is the solution energy plus the barrier. The guest comes from body-centred cubic Mo. A relaxation volume is by how much the defect would swell the crystal at a fixed shape (which the bulk modulus also assumes), and directions are on the conventional cell's three axes.", "known_errors": "Interstitials' barriers in compounds haven't been checked against measurements. In tests, a final mesh 1.6 times as dense moved 9 barriers by 0.01 eV on average (0.4% of their size, and 0.03 eV at most), and 21 vacancies' formation energies by 0.03 eV on average (1.4% of their size, and 0.13 eV at most). Cells of twice the size moved 14 barriers by 0.09 eV on average (3.0% of their size, and 0.39 eV at most), and 12 vacancies' formation energies by 0.07 eV on average (2.3% of their size, and 0.29 eV at most). VASP in our DFT code's place moved 7 barriers by 0.01 eV on average (0.3% of their size, and 0.02 eV at most), and 4 vacancies' formation energies by 0.01 eV on average (0.3% of their size, and 0.02 eV at most). The search can miss a lower path or form. Of 53 routes that a test searched again, twice as hard and with other potentials, 4 ended with a saddle or a resting form over 0.1 eV lower, and 2 with one that much higher, by up to 23% of the barrier. ", "host": {"name": "ordered TiTaN₂", "structure": "rock salt with its two metals in the γ-LiFeO₂ order, as a model of the random alloy", "space_group": "I4_1/amd (141)", "r²SCAN lattice constants, Å": [4.319, 4.319, 8.647], "r²SCAN bulk modulus, GPa": 322, "supercell": "128 sites, at least 12.22 Å from their images", "formation energy, eV per atom": {"r²SCAN": -1.5, "PBEsol": -1.53, "RPBE": -1.12, "optB86b-vdW": -1.53}, "r²SCAN mean Bader charges, e": {"Ti": 1.74, "Ta": 2.06, "N": -1.9}}, "values": {"migration barrier, eV": {"r²SCAN": 1.33, "PBEsol": 1.05, "RPBE": 1.03, "optB86b-vdW": 1.06, "HSE06": 1.61}, "solution energy, eV": {"r²SCAN": 8.22, "PBEsol": 8.97, "RPBE": 8.14, "optB86b-vdW": 8.58}, "highest saddle over the guest's own element, eV": {"r²SCAN": 9.55, "PBEsol": 10.02, "RPBE": 9.18, "optB86b-vdW": 9.64}, "directions": "That barrier is for travel along [1 0 0] or any equivalent.", "migration barrier in all three dimensions, eV": {"r²SCAN": 1.51, "PBEsol": 1.05, "RPBE": 1.2, "optB86b-vdW": 1.06}, "agreement": "r²SCAN, PBEsol, RPBE and optB86b-vdW put the migration barrier from 1.03 to 1.33 eV, a spread of 23% of r²SCAN's value."}, "rates": {"about": "Each is log₁₀ of a rate in s⁻¹, as ν exp(−E/kT) with that functional's energy. ν is 5.4 THz, the frequency in a sine-shaped well of the limiting hop's r²SCAN height, length and mass. That leaves out the entropy and the number of equivalent hops, which can add two or more decades, and an error of 0.1 eV is 0.75 decades at 400 °C.", "one interstitial's passages over the highest saddle": {"100 °C": {"r²SCAN": -5.2, "PBEsol": -1.5, "RPBE": -1.2, "optB86b-vdW": -1.6}, "400 °C": {"r²SCAN": 2.8, "PBEsol": 4.8, "RPBE": 5.0, "optB86b-vdW": 4.8}, "800 °C": {"r²SCAN": 6.5, "PBEsol": 7.8, "RPBE": 7.9, "optB86b-vdW": 7.8}}}, "the lowest form, in r²SCAN": {"form": "The guest lies off the sites, 1.01 Å from the nearest. Empty or shared site: Ti (1.0 Å from the guest). An atom of Ti (2.2 Å from the guest) lies off the sites, 1.95 Å from an atom of N.", "guest's nearest atoms' distances, Å": {"N": [2.01, 2.02, 2.05], "Ti": [2.21, 2.49], "Ta": [2.54, 2.54]}, "guest's Bader charge, e": 0.38, "guest's Bader volume, Å³": 12.8, "guest's moment, μB": 0.0, "relaxation volume, Å³": 24.7, "atoms around the guest (x y z from it, Å)": "N 0.57 -0.51 -1.86; N -1.89 -0.49 0.50; N 0.53 1.90 0.55; Ti 1.25 -1.28 1.29; Ti -1.70 -0.62 -1.70; Ta -1.71 1.75 0.67; Ta 0.69 1.76 -1.71; N -1.59 1.67 -1.62; Ta -1.41 -2.59 0.60; Ta 0.58 -2.61 -1.42; Ta -1.42 -0.58 2.61; Ti 2.64 -0.56 -1.39; Ti 0.56 1.46 2.61; Ta 2.64 1.45 0.57; N 0.70 -0.64 3.05; N 3.06 -0.68 0.70; N 0.71 -3.07 0.71"}, "the highest saddle, in r²SCAN": {"on a hop in which": "an atom of Ti moves 1.29 Å and the guest moves 1.2 Å", "guest's nearest atoms' distances, Å": {"N": [1.96, 2.0, 2.29, 2.29], "Ti": [2.07], "Ta": [2.48]}, "guest's Bader charge, e": 0.53, "guest's Bader volume, Å³": 12.2, "guest's moment, μB": 0.0, "relaxation volume, Å³": 23.6, "atoms around the guest (x y z from it, Å)": "N 0.00 -0.72 1.82; N 0.00 1.85 -0.76; Ti 0.00 -1.47 -1.46; N 2.02 -0.76 -0.76; N -2.02 -0.76 -0.76; Ta 0.00 1.76 1.74; Ti 2.15 -0.59 1.47; Ti -2.15 -0.59 1.47; Ta 2.17 1.52 -0.61; Ta -2.17 1.52 -0.61; N 2.17 1.56 1.58; N -2.17 1.56 1.58; Ta 0.00 -2.79 1.42; N 0.00 -0.56 -3.14; Ti 0.00 1.51 -2.82; N 0.00 -3.20 -0.67"}, "path": {"about": "Energies here are r²SCAN's with the quicker settings, over form A, which is the lowest with the final ones. These hops can be repeated without end, and each round advances the guest by 2.16 Å along [1 0 0] on average.", "forms": {"A": {"energy, eV": 0.0, "form": "The guest lies off the sites, 1.01 Å from the nearest. Empty or shared site: Ti (1.0 Å from the guest). An atom of Ti (2.2 Å from the guest) lies off the sites, 1.95 Å from an atom of N."}}, "hops": [{"from": "A", "to": "A", "in which": "an atom of Ti moves 1.29 Å and the guest moves 1.2 Å", "top, eV": 1.33}, {"from": "A", "to": "A", "in which": "the guest moves 1.37 Å, an atom of Ti moves 1.01 Å and an atom of Ti moves 1.01 Å", "top, eV": 1.19}]}, "run_times": ["r²SCAN relaxation of the perfect supercell, in our DFT code (128 atoms): 82 s on 16 vCPUs (AMD EPYC).", "r²SCAN single points at the full cutoff, on the fine mesh with a search for lower electronic states, and on the coarse mesh, in our DFT code, 5 runs (128 to 129 atoms): 482 to 972 s each on 32 vCPUs (AMD EPYC).", "single points in PBEsol, RPBE, optB86b-vdW, in our DFT code, 2 runs (128 to 129 atoms): 118 to 924 s each on 8 vCPUs (AMD EPYC, Intel Xeon).", "relaxations of a reference crystal or molecule in each functional, in our DFT code, 10 runs (1 to 8 atoms): 5 to 110 s each on 8 vCPUs (AMD EPYC).", "a search for forms and paths with the learned potential PET-OMat-S 1.0, which only proposes structures (129 atoms): 728 s on 8 vCPUs (AMD EPYC).", "a stretch of the search for the lowest path, which is many r²SCAN relaxations and elastic bands, in our DFT code, 3 runs (129 atoms): 1,700 to 3,435 s each on 16 vCPUs (AMD EPYC).", "single points in HSE06, in our DFT code (129 atoms): 48 s on one H200."]}